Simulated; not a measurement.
{"film": "amorphous Ga–Zn oxide (Ga:Zn = 1:1)", "defect": "an oxygen vacancy", "series": "Oxygen vacancies in amorphous Ga–Zn oxide (Ga:Zn = 1:1), from site to site", "method": "Plane-wave PAW DFT in our DFT code, at the one k-point (¼, ¼, ¼) and at the film's own fixed lattice. r²SCAN found the structures, with the middle of a smooth cutoff at 330 eV in the searches and then at 540 eV. HSE06, DD-PBE0 and HISS are single points at those structures, at 510 eV. DD-PBE0 has 1/ε∞ = 0.306 of exact exchange, by the film's calculated ε∞, and HISS is a double range-separated hybrid. An even number of electrons was relaxed without spin, and then tested for a lower magnetic state in r²SCAN, but in the hybrids only at saddles with a narrow gap. \"HSE06, relaxed\" is no single point, but has each structure converged again in HSE06. At each charge DFT relaxed starting structures about the site, and for a full shell that stayed there a learned potential proposed more. The lowest form at the site was taken, which needn't be the lowest in the cell. Where hops were searched, it then settled, step by step, into any lower minimum that it reaches with its electrons kept, either over less than 0.2 eV or, if that minimum is no hop away, by a way no higher than its lowest hop. Values are for the settled form unless they say otherwise. A vacancy lies at that O site of the perfect film which is left over when all O are matched to those by the least movement, so it can move while trapped electrons stay on some of the same metals. An ionised one often settles at another site, and its main level then includes that move. Annealing, which wasn't done, would let an ionised one find lower sites and the glass close up further about it, and so raise its levels. A hop moves an O or H by over 1.5 Å to another site, or changes what an H is bonded to. It keeps any trapped electrons at every minimum and saddle on its way, and in r²SCAN has a barrier back of at least 0.15 eV. Its barrier is r²SCAN's highest saddle over the start, with no zero-point energy or correction for images. Where it has several, those within 0.1 eV of that one were tested too, and some lower ones, as where its prefactor is large. Its rate adds the waiting time over any of them that lengthens the wait by a quarter or more in some method. An untested one may still be the slowest. A rate is along that one way, and counts no time in any minimum but the start. A hop's end may fall further. A single hop may be undone, so these aren't the activation energies of diffusion. Climbing-image nudged elastic bands (NEBs) ran towards the likeliest neighbouring minima. A saddle was sought at each hump, and any that converged was relaxed down both sides, until saddles, or NEBs with no hump, joined the two ends, or a few rounds had run. The lowest hops found are given, with each sort of end in turn. Rates are from harmonic transition-state theory with quantum modes and no thermal expansion, times Skodje and Truhlar's tunnelling factor for a parabolic barrier. A prefactor is one saddle's rate divided by exp(−barrier/kT), so it includes the zero-point energy, which the barrier leaves out. Every method's rate has r²SCAN's prefactor, in which any other mode within 15 cm⁻¹ of zero counts as 15. The modes are the whole cell's, at the lower cutoff. Structures and charges are r²SCAN's. In, Ga and Zn count as bonded to O within 2.65, 2.35 and 2.5 Å, and to H within 2.45, 2.2 and 2.25. A bond to O is broken or made if it passes that by 0.15 Å on both sides. Coordinates are in Å from the O, the vacant site, the H or the middle of two H.", "film's_making": "The film is modelled by 8 cubic, periodic and stoichiometric cells of 162 atoms, with no surface and no hydrogen of their own. A learned potential cooled each from a melt, at 10 K/ps from 1,900 to 700 K, at no pressure. r²SCAN relaxed the cells to zero pressure, though a cube keeps a shear stress of about 1 GPa, and aged them: it put a vacancy (neutral, and +2) or a proton at each O, or a hydride beside each metal atom, relaxed, undid that and relaxed again, and kept any form that was over 0.04 eV lower with no O–O or metal–metal bond. A wider search can still find lower ones. A sputtered or ALD film isn't made so, and its structure may differ.", "known_errors": "At 34 sites r²SCAN's search was repeated with twice the effort and another seed. Of their 50 lowest barriers, 37 stayed within 0.05 eV. The rest moved by a median of 24%, and three several-fold, mostly as the defect began in another form. At the full cutoff and with opposite finite differences, 12 hops' r²SCAN prefactors moved by 0.08 of a decade (root mean square; 20%), but the harmonic approximation itself wasn't tested. Converged again in cells eight times as large, in r²SCAN at the lower cutoff, 61 barriers moved by 0.10 eV (root mean square; 12% of their mean), and most where the defect rearranges the film widely. Nine more had saddles whose filled level lay over r²SCAN's conduction edge or within 0.3 eV of it, and at least four of those ionised. Even with their electrons kept at the defect, the nine fell by 25% on average (17% in HSE06 at those structures), and two by over 75%. At the same structures, 31 r²SCAN barriers differed in VASP by 0.05 eV (root mean square; 6%). Against the RPA at the same structures, 36 barriers of defects with H were on average 12% lower in r²SCAN, and 7 to 8% in HSE06 and DD-PBE0, while HISS's scattered by 12%. For 24 of bare vacancies, the root mean square difference was 5% in HSE06 and DD-PBE0, 10% in r²SCAN and 14% in HISS. ", "lab_check": "We found no measured barrier or rate that is known to be this defect's, so these values are unchecked. Models of films' anneals and transistors' drift that were built on like calculations have missed their tests against measurements.", "cell": {"atoms": "Ga36 Zn36 O90", "side_Å": 12.69, "film's_density_g/cm³": 5.17}, "site": "cell 7, site 87 (GaZn2), an O that was chosen at random, apart from its cell's others", "charges": [{"charge": "+2", "start": {"vacant_O_site_in_the_perfect_film,_which_isn't_the_chosen_one": {"its_metals_(and_how_many_O_each_has)": "Ga at 1.83 Å (4 O), Ga at 1.88 Å (4 O), Zn at 2.02 Å (4 O)", "Bader_charge_e": -1.33, "electron's_potential_energy_over_the_mean_at_O_eV": 0.25}}, "search": "19 relaxations at neighbouring places, 110 NEBs and 127 saddles, after pooling with another search in this cell", "hops": [{"hop": "the vacancy moves", "saddles_on_the_way": 8, "at_the_highest": "a rearrangement on the way", "film's_change": {"furthest_move": "Ga by 2.12 Å", "move_over_0.5_Å": "5 Ga, 5 Zn and 13 O", "bonds_broken": "5 Ga–O and 6 Zn–O", "bonds_made": "3 Ga–O and 9 Zn–O"}, "saddle": {"its_unstable_mode_moves_most": "Ga", "moving_O's_metals": "Ga at 1.83 Å (4 O), Zn at 1.86 Å (4 O)", "atoms_within_3.5_Å_of_the_moving_O_xyz": "O 0.00 0.00 0.00; Ga 0.46 -0.63 1.65; Zn 1.32 1.14 -0.64; O 2.13 0.22 2.14; Ga -0.55 -1.21 -2.74; O 0.57 -2.44 1.75; O 0.78 2.31 -2.15; O 2.96 0.45 -1.61; O -0.15 -0.13 3.40; O -2.02 -2.80 -0.28", "imaginary_wavenumber_cm⁻¹": 62}, "end": {"metals_about_the_emptied_site": "Ga3"}, "end_over_the_start_eV": {"r²SCAN": 0.69, "HSE06": 0.73, "DD-PBE0": 0.78, "HISS": 0.95}, "barrier_eV": {"r²SCAN": 1.3, "HSE06": 1.34, "DD-PBE0": 1.4, "HISS": 1.51, "HSE06, relaxed": 1.34}, "barrier's_range_across_methods": {"eV": 0.21, "percent_of_their_mean": 15}, "zero-point_change_eV": -0.03, "other_saddles_that_slow_it": [{"over_r²SCAN's_highest_eV": {"r²SCAN": -0.14, "HSE06": -0.16, "DD-PBE0": -0.19, "HISS": -0.22}, "imaginary_wavenumber_cm⁻¹": 84, "zero-point_change_eV": -0.02, "prefactor_THz": {"100 °C": 15.0, "250 °C": 15.0, "400 °C": 15.0}}], "rates": {"100 °C": {"prefactor_THz": 42.0, "log10_of_the_rate_per_second": {"r²SCAN": -4.0, "HSE06": -4.5, "DD-PBE0": -5.3, "HISS": -6.8, "HSE06, relaxed": -4.5}, "range_in_decades": 2.8}, "250 °C": {"prefactor_THz": 39.0, "log10_of_the_rate_per_second": {"r²SCAN": 1.0, "HSE06": 0.6, "DD-PBE0": 0.1, "HISS": -1.0, "HSE06, relaxed": 0.6}, "range_in_decades": 2.0}, "400 °C": {"prefactor_THz": 38.0, "log10_of_the_rate_per_second": {"r²SCAN": 3.7, "HSE06": 3.5, "DD-PBE0": 3.0, "HISS": 2.2, "HSE06, relaxed": 3.5}, "range_in_decades": 1.5}}, "notes": ["At the end, relaxing in HSE06 led to another structure, with a move of 0.6 Å, so that has no value.", "Its rates count the other saddle given too, while the barrier and the prefactor beside them are those of r²SCAN's highest alone. A height over it is from single points at both saddles, as the search left them, with spin tested only at a narrow gap. Relaxed HSE06 takes HSE06's."]}, {"hop": "the vacancy moves", "saddles_on_the_way": 7, "film's_change": {"furthest_move": "O by 1.76 Å", "move_over_0.5_Å": "10 O, 2 Zn and 6 Ga", "bonds_broken": "4 Ga–O and 4 Zn–O", "bonds_made": "4 Ga–O and 5 Zn–O"}, "saddle": {"its_unstable_mode_moves_most": "O", "moving_O's_metals": "Ga at 1.76 Å (4 O), Zn at 1.90 Å (4 O)", "atoms_within_3.5_Å_of_the_moving_O_xyz": "O 0.00 0.00 0.00; Ga 1.63 0.47 0.45; Zn -1.00 -0.81 -1.39; Ga -1.47 -0.96 1.96; O -2.43 -1.04 0.29; O -0.13 0.07 2.68; O 1.35 2.12 1.32; Ga -0.24 1.94 2.20; O 0.06 -2.49 -1.71; O -0.68 0.25 -2.97; Ga -0.16 1.96 -2.49; O 2.55 -0.49 1.84; O 3.28 0.51 -0.38; O -1.64 2.79 1.27; O -1.59 2.64 -1.62", "imaginary_wavenumber_cm⁻¹": 106}, "end": {"metals_about_the_emptied_site": "Ga2Zn2"}, "end_over_the_start_eV": {"r²SCAN": 1.25, "HSE06": 1.34, "DD-PBE0": 1.44, "HISS": 1.61, "HSE06, relaxed": 1.34}, "barrier_eV": {"r²SCAN": 1.46, "HSE06": 1.54, "DD-PBE0": 1.62, "HISS": 1.74, "HSE06, relaxed": 1.54}, "barrier's_range_across_methods": {"eV": 0.28, "percent_of_their_mean": 18}, "zero-point_change_eV": -0.05, "rates": {"100 °C": {"prefactor_THz": 11.0, "log10_of_the_rate_per_second": {"r²SCAN": -6.7, "HSE06": -7.8, "DD-PBE0": -8.8, "HISS": -10.5, "HSE06, relaxed": -7.7}, "range_in_decades": 3.8}, "250 °C": {"prefactor_THz": 9.4, "log10_of_the_rate_per_second": {"r²SCAN": -1.1, "HSE06": -1.9, "DD-PBE0": -2.7, "HISS": -3.8, "HSE06, relaxed": -1.9}, "range_in_decades": 2.7}, "400 °C": {"prefactor_THz": 8.6, "log10_of_the_rate_per_second": {"r²SCAN": 2.0, "HSE06": 1.4, "DD-PBE0": 0.8, "HISS": -0.1, "HSE06, relaxed": 1.4}, "range_in_decades": 2.1}}}, {"hop": "the vacancy moves", "saddles_on_the_way": 5, "at_the_highest": "a rearrangement on the way", "film's_change": {"furthest_move": "O by 1.85 Å", "move_over_0.5_Å": "7 O, 4 Zn and 4 Ga", "bonds_broken": "6 Ga–O and 6 Zn–O", "bonds_made": "4 Ga–O and 9 Zn–O"}, "saddle": {"its_unstable_mode_moves_most": "Ga", "moving_O's_metals": "Ga at 1.88 Å (4 O), Ga at 1.94 Å (4 O), Zn at 2.36 Å (5 O)", "atoms_within_3.5_Å_of_the_moving_O_xyz": "O 0.00 0.00 0.00; Ga -0.02 0.93 -1.63; Ga -0.89 -1.48 -0.88; Zn 0.99 0.35 2.11; O -0.04 -0.84 -2.41; Ga 2.19 -1.32 -0.12; Zn -1.74 1.12 1.75; O 2.57 -0.08 1.08; O -0.72 -0.15 2.75; O -2.65 -1.36 -0.53; O 1.64 1.36 -2.27; O -1.27 2.14 -2.22; O -2.91 1.68 0.18; O -0.86 -3.29 -0.43", "imaginary_wavenumber_cm⁻¹": 136}, "end": {"metals_about_the_emptied_site": "GaZn2"}, "end_over_the_start_eV": {"r²SCAN": 1.89, "HSE06": 1.9, "DD-PBE0": 1.98, "HISS": 2.19, "HSE06, relaxed": 1.9}, "barrier_eV": {"r²SCAN": 2.12, "HSE06": 2.15, "DD-PBE0": 2.24, "HISS": 2.45, "HSE06, relaxed": 2.15}, "barrier's_range_across_methods": {"eV": 0.34, "percent_of_their_mean": 15}, "zero-point_change_eV": -0.08, "rates": {"100 °C": {"prefactor_THz": 2300.0, "log10_of_the_rate_per_second": {"r²SCAN": -13.2, "HSE06": -13.7, "DD-PBE0": -14.8, "HISS": -17.8, "HSE06, relaxed": -13.7}, "range_in_decades": 4.5}, "250 °C": {"prefactor_THz": 1800.0, "log10_of_the_rate_per_second": {"r²SCAN": -5.1, "HSE06": -5.5, "DD-PBE0": -6.3, "HISS": -8.4, "HSE06, relaxed": -5.4}, "range_in_decades": 3.2}, "400 °C": {"prefactor_THz": 1700.0, "log10_of_the_rate_per_second": {"r²SCAN": -0.6, "HSE06": -0.9, "DD-PBE0": -1.5, "HISS": -3.1, "HSE06, relaxed": -0.9}, "range_in_decades": 2.5}}, "notes": ["Its prefactor is unusually large, as the modes are much softer at the saddle. The harmonic rate may be too high, or another of its saddles may limit it."]}]}, {"charge": "0", "start": {"vacant_O_site_in_the_perfect_film": {"its_metals_(and_how_many_O_each_has)": "Ga at 1.80 Å (4 O), Zn at 1.85 Å (4 O), Zn at 1.96 Å (4 O)", "Bader_charge_e": -1.3, "electron's_potential_energy_over_the_mean_at_O_eV": 0.11}, "trapped_electrons": {"in_a_bond_whose_level_is_mixed_with_r²SCAN's_highest_valence_state,_or_lies_under_it": "Ga with 3 O (and gains 0.64 e), Zn with 3 O (and gains 0.48 e)", "closest_of_those_metals": "Ga–Zn at 2.43 Å, against 3.01 in the perfect film"}}, "search": "14 relaxations at neighbouring places, 18 NEBs and 13 saddles", "ionising": "It can give electrons to the conduction band. In r²SCAN the lowest such way found has its top 1.56 eV over the start. That is only an upper bound, and has no rate, since the band lies well over its true edge at this k-point. That way is lower than any hop that was found at this charge, so in r²SCAN it would probably ionise first.", "hops": [{"hop": "the vacancy moves", "saddles_on_the_way": 1, "film's_change": {"furthest_move": "O by 2.72 Å", "move_over_0.5_Å": "1 O", "bonds_broken": "2 Ga–O", "bonds_made": "1 Ga–O and 2 Zn–O"}, "saddle": {"its_unstable_mode_moves_most": "O", "moving_O's_metals": "Ga at 1.92 Å (4 O), Ga at 2.01 Å (4 O), Zn at 2.06 Å (4 O)", "atoms_within_3.5_Å_of_the_moving_O_xyz": "O 0.00 0.00 0.00; Ga -0.11 0.99 -1.64; Ga -0.73 -1.64 -0.91; Zn 0.74 0.37 1.88; Ga 1.84 -1.50 -0.10; Zn -1.08 2.18 0.59; O -0.10 -0.79 -2.49; O 2.45 -0.34 1.16; O -2.51 -1.45 -0.56; O 1.54 1.31 -2.38; O -0.73 -0.06 3.04; O -2.96 1.70 0.05; O 2.72 -1.28 -1.69; O -1.41 2.08 -2.43", "imaginary_wavenumber_cm⁻¹": 371}, "end": {"trapped_electrons": {"of_the_highest_filled_level": "Ga with 3 O has 20% (and gains 0.68 e), Ga with 3 O has 17% (and gains 0.51 e)", "closest_of_those_metals": "Ga–Ga at 2.39 Å, against 3.10 in the perfect film"}, "metals_about_the_emptied_site": "Ga2Zn"}, "end_over_the_start_eV": {"r²SCAN": -0.09, "HSE06": -0.15, "DD-PBE0": -0.19, "HISS": -0.23, "HSE06, relaxed": -0.15}, "barrier_eV": {"r²SCAN": 1.84, "HSE06": 2.04, "DD-PBE0": 2.22, "HISS": 2.53, "HSE06, relaxed": 2.04}, "barrier's_range_across_methods": {"eV": 0.69, "percent_of_their_mean": 32}, "zero-point_change_eV": -0.09, "rates": {"100 °C": {"prefactor_THz": 400.0, "log10_of_the_rate_per_second": {"r²SCAN": -10.2, "HSE06": -12.9, "DD-PBE0": -15.4, "HISS": -19.6, "HSE06, relaxed": -13.0}, "range_in_decades": 9.3}, "250 °C": {"prefactor_THz": 270.0, "log10_of_the_rate_per_second": {"r²SCAN": -3.3, "HSE06": -5.2, "DD-PBE0": -7.0, "HISS": -9.9, "HSE06, relaxed": -5.2}, "range_in_decades": 6.6}, "400 °C": {"prefactor_THz": 230.0, "log10_of_the_rate_per_second": {"r²SCAN": 0.6, "HSE06": -0.9, "DD-PBE0": -2.3, "HISS": -4.6, "HSE06, relaxed": -0.9}, "range_in_decades": 5.2}}, "notes": ["At the saddle, in HISS, two electrons are unpaired, though the structure was found without spin."]}]}], "note_on_the_runs": "A run of rough relaxations has up to four, with the time of all and the steps of the longest.", "run_times": ["rough r²SCAN relaxations of a search, in our DFT code, 11 runs (161 atoms): 143 to 1,470 s each on 4 vCPUs (AMD EPYC, Intel Xeon).", "rough r²SCAN bands, with their saddles and descents, in our DFT code, 63 runs (161 atoms): 170 to 3,613 s each on 4 vCPUs (AMD EPYC, Intel Xeon).", "rough r²SCAN bands, with their saddles and descents, in our DFT code, 65 runs (161 atoms): 125 to 1,296 s each on 8 vCPUs (AMD EPYC, AMD EPYC 9755, Intel Xeon).", "a rough r²SCAN saddle and its descents, in our DFT code, 16 runs (161 atoms): 204 to 688 s each on 4 vCPUs (AMD EPYC, AMD EPYC 9755, Intel Xeon).", "r²SCAN saddle search and single point, in our DFT code, 4 runs (161 atoms): 202 to 1,872 s each on 8 vCPUs (AMD EPYC, AMD EPYC 9755, Intel Xeon).", "single points in HSE06, DD-PBE0, HISS, with the search for lower states, in our DFT code, 8 runs (161 atoms): 36 to 266 s each on one H100.", "HSE06 saddle search and single point, in our DFT code, 4 runs (161 atoms): 22 to 28 s each on one H100.", "r²SCAN relaxation and single point, in our DFT code, 5 runs (161 atoms): 222 to 489 s each on 8 vCPUs (AMD EPYC 9755, Intel Xeon).", "HSE06 relaxation and single point, in our DFT code, 4 runs (161 atoms): 19 to 21 s each on one H100.", "the whole cell's rough r²SCAN force constants, by finite differences, in our DFT code, 8 runs (161 atoms): 145 to 203 s each on one H100.", "single points in r²SCAN, HSE06, DD-PBE0, HISS, with the search for lower states, in our DFT code, 3 runs (161 atoms): 42 to 53 s each on one H100."]}